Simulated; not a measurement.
{"material": "Pbcn Rh₂O₃(100) on P-3m1 Rb₂PtC₂(10-10)", "family": "junctions of semiconductors and insulators", "design": {"substrate": "Rb2PtC2", "film": "Rh2O3", "fit": 1}, "method": "One abrupt interface between two stoichiometric slabs in vacuum, at 0 K, with the film strained to the substrate. Each crystal was relaxed beforehand in r²SCAN+rVV10 in VASP. The learned potential PET-MAD ranked its faces and endings, and with D3 chose the arrangement, and but for a ferromagnet set the film's thinning and inner displacements and each slab's far face, which DFT holds as they are. r²SCAN+rVV10 in our DFT code (PAW, 480 eV, dipole correction) relaxed up to 6 Å on each side of the interface, and the same atoms of each slab alone, for up to three pairs of endings. The values are those of the pair with the highest work of separation less what its two cuts cost in the potential. Band edges are those of the unstrained bulk crystals in HSE06, plus any spin–orbit shift from r²SCAN in VASP, lined up by the atoms' potentials in each slab's middle, and followed to the interface along any field there.", "check_against_measurements": {"summary": "The valence offsets were compared with published measurements on 103 pairs, whatever face was measured, and the conduction offsets on 40, many of them derived from measured gaps. They were 0.91 and 0.93 eV off (root mean square). Half of the valence offsets were within 0.38 eV, but 19 missed by over 1 eV, and the worst by 3.9 eV. Sorted afterwards, those with a face that is said to be made neutral by a partly filled plane, or with a warning of a field, did no better than predicting no change, and those with a gap of over 6 eV were about 1.2 eV off. The work and the dipole are unchecked. About a fifth of the library was added after this comparison: most of its magnets, ordered alloys and semimetals, every crystal of over 24 atoms, and those with Pr, Nd or a noble gas.", "properties": {"valence offset": {"bar": "missed, with a mean error in a change of 0.92 eV, against a bar of 0.35 and 1.76 for predicting no change", "least_change_taken_as_resolved": "0.95 eV"}, "conduction offset": {"bar": "missed, with a mean error in a change of 0.70 eV, against a bar of 0.35 and 1.42 for predicting no change", "least_change_taken_as_resolved": "0.95 eV"}}}, "warnings": ["Nothing tests whether the two crystals would react, or whether this interface could be grown. Other faces, endings or oxygen contents can give very different values."], "substrate": {"formula": "Rb2PtC2", "space_group": "P-3m1", "lattice_lengths_A": [5.352, 5.352, 5.191], "face": "(10-10)", "cells_in_the_ending": 1, "outer_planes_before_relaxing": "Rb, PtC₂ at 1.5 Å", "hse06_gap_eV": 1.49, "spin_orbit_coupling_included": true, "bare_ionisation_energy_eV": 1.98, "bare_electron_affinity_eV": 0.49}, "film": {"formula": "Rh2O3", "space_group": "Pbcn", "lattice_lengths_A": [7.244, 5.177, 5.38], "face": "(100)", "cells_in_the_ending": 1, "outer_planes_before_relaxing": "O₂, Rh₂ at 0.3 Å, O₂ at 1.1 Å, Rh₂ at 1.9 Å", "hse06_gap_eV": 2.56, "spin_orbit_coupling_included": true, "bare_ionisation_energy_eV": 6.06, "bare_electron_affinity_eV": 3.49}, "fit": "1 cell of Rh₂O₃(100) on 1 of Rb₂PtC₂(10-10), with [010] along [0001], in 27.8 Å² and 95 atoms; the film is strained by +0.3% and −0.5% in the plane and +0.2% along its normal", "values": {"valence_offset_eV": -1.92, "conduction_offset_eV": -0.84, "work_of_separation_J_per_m2": 0.59, "shortest_distance_across_A": 2.71, "interface_dipole_eV": 2.16, "alignment": "staggered (type II), with the lower conduction edge in Rh₂O₃ and the higher valence edge in Rb₂PtC₂"}, "standard_errors": {}, "definitions": {"valence_offset_eV": "The film's valence edge less the substrate's.", "conduction_offset_eV": "The film's conduction edge less the substrate's.", "work_of_separation_J_per_m2": "The energy to part the interface into two relaxed slabs, with the film still strained.", "shortest_distance_across_A": "The shortest distance between an atom of the substrate and one of the film.", "interface_dipole_eV": "How far joining raises the film's levels against the substrate's, from where a common vacuum level puts them."}, "search": ["the learned potential PET-MAD, with D3's dispersion, relaxed 32 placings, and has a work of separation of 0.67 J/m² for this one", "Rb₂PtC₂ ends, before relaxing and in one cell of its face, in Rb, PtC₂ at 1.5 Å", "Rh₂O₃ ends, before relaxing and in one cell of its face, in O₂, Rh₂ at 0.3 Å, O₂ at 1.1 Å, Rh₂ at 1.9 Å"], "other_endings": [], "bonding": "shortest distance across 2.71 Å (O–Rb, the film's atom first); contacts within 1.17 times their covalent radii and 0.7 Å of both atoms' shortest: O–Rb 7.2 per nm² at 2.71–2.98 Å, Rh–Rb 3.6 per nm² at 3.21 Å", "structure": {"cell_A": [[5.191, 0.0, 0.0], [0.0, 5.352, 0.0], [0.0, 0.0, 60.48]], "symbols": "Rb Pt C C Rb Rb Pt C C Rb Rb Pt C C Rb Rb Pt C C Rb Rb Pt C C Rb O O Rh Rh O O Rh Rh O O O O Rh Rh O O Rh Rh O O O O Rh Rh O O Rh Rh O O O O Rh Rh O O Rh Rh O O O O Rh Rh O O Rh Rh O O O O Rh Rh O O Rh Rh O O O O Rh Rh O O Rh Rh O O", "substrate_atoms": 25, "positions_from_the_learned_potential_A": [[1.63, 2.68, 6.5], [4.97, 5.34, 7.9], [3.01, 5.35, 7.92], [1.75, 5.35, 7.94], [3.74, 2.67, 9.5], [1.41, 0.0, 10.98], [0.0, 2.68, 12.52], [3.23, 2.68, 12.52], [1.96, 2.68, 12.52], [3.72, 0.0, 14.07], [1.47, 2.68, 15.61], [0.0, 0.0, 17.16], [3.23, 0.0, 17.16], [1.96, 0.0, 17.16], [3.72, 2.68, 18.7], [1.47, 5.35, 20.25], [0.0, 2.68, 21.79], [3.23, 2.68, 21.79], [1.96, 2.68, 21.79], [3.71, 0.0, 23.37], [1.34, 2.67, 24.94], [5.12, 5.34, 26.4], [3.16, 5.34, 26.37], [1.89, 5.34, 26.39], [3.51, 2.6, 27.95], [2.85, 5.08, 53.98], [1.76, 2.4, 53.98], [3.52, 1.57, 53.65], [1.08, 4.24, 53.65], [4.63, 3.1, 52.98], [5.16, 0.42, 52.98], [0.99, 1.93, 52.16], [3.62, 4.61, 52.16], [1.75, 3.87, 51.8], [2.86, 1.19, 51.8], [0.25, 1.15, 50.37], [4.35, 3.83, 50.37], [1.0, 4.61, 50.04], [3.61, 1.93, 50.04], [2.56, 0.43, 49.27], [2.05, 3.1, 49.27], [3.6, 4.28, 48.5], [1.0, 1.6, 48.5], [4.35, 2.36, 48.17], [0.26, 5.04, 48.17], [2.85, 5.04, 46.75], [1.75, 2.36, 46.74], [3.6, 1.6, 46.42], [1.01, 4.28, 46.42], [4.64, 3.1, 45.64], [5.16, 0.43, 45.64], [1.01, 1.93, 44.87], [3.6, 4.61, 44.87], [1.76, 3.84, 44.54], [2.86, 1.16, 44.54], [0.26, 1.16, 43.11], [4.35, 3.84, 43.11], [1.01, 4.6, 42.79], [3.6, 1.93, 42.79], [2.56, 0.43, 42.01], [2.05, 3.1, 42.02], [3.6, 4.28, 41.24], [1.0, 1.6, 41.24], [4.35, 2.36, 40.91], [0.26, 5.04, 40.91], [2.85, 5.04, 39.49], [1.75, 2.36, 39.48], [3.6, 1.6, 39.16], [1.01, 4.28, 39.16], [4.64, 3.1, 38.38], [5.16, 0.43, 38.38], [1.01, 1.93, 37.61], [3.6, 4.61, 37.61], [1.76, 3.84, 37.28], [2.86, 1.16, 37.28], [0.26, 1.16, 35.85], [4.35, 3.84, 35.85], [1.01, 4.6, 35.53], [3.6, 1.93, 35.53], [2.56, 0.42, 34.75], [2.05, 3.1, 34.76], [3.61, 4.27, 33.98], [1.0, 1.59, 33.98], [4.35, 2.37, 33.65], [0.26, 5.04, 33.65], [2.85, 5.0, 32.23], [1.74, 2.34, 32.23], [3.61, 1.6, 31.88], [0.99, 4.26, 31.86], [4.63, 3.09, 31.04], [5.16, 0.42, 31.07], [1.06, 1.93, 30.38], [3.55, 4.65, 30.39], [1.78, 3.77, 30.03], [2.84, 1.11, 30.06]], "relaxed_positions_A": [[1.63, 2.68, 6.5], [4.97, 5.34, 7.9], [3.01, 5.35, 7.92], [1.75, 5.35, 7.94], [3.74, 2.67, 9.5], [1.41, 0.0, 10.98], [0.0, 2.68, 12.52], [3.23, 2.68, 12.52], [1.96, 2.68, 12.52], [3.72, 0.0, 14.07], [1.47, 2.68, 15.61], [0.0, 0.0, 17.16], [3.23, 0.0, 17.16], [1.96, 0.0, 17.16], [3.72, 2.68, 18.7], [1.47, 5.35, 20.25], [0.0, 2.68, 21.79], [3.23, 2.68, 21.79], [1.96, 2.68, 21.79], [3.68, -0.0, 23.36], [1.36, 2.67, 24.91], [5.15, 5.34, 26.51], [3.19, 5.33, 26.46], [1.92, 5.34, 26.49], [3.5, 2.61, 27.88], [2.85, 5.07, 53.93], [1.76, 2.4, 53.93], [3.52, 1.56, 53.6], [1.08, 4.23, 53.6], [4.63, 3.09, 52.93], [5.17, 0.42, 52.94], [0.99, 1.93, 52.11], [3.62, 4.61, 52.11], [1.75, 3.86, 51.76], [2.86, 1.18, 51.76], [0.25, 1.15, 50.33], [4.36, 3.83, 50.33], [1.0, 4.6, 50.0], [3.61, 1.93, 50.0], [2.56, 0.42, 49.23], [2.05, 3.1, 49.23], [3.61, 4.27, 48.46], [1.01, 1.59, 48.45], [4.35, 2.36, 48.13], [0.26, 5.04, 48.13], [2.86, 5.04, 46.7], [1.75, 2.36, 46.7], [3.6, 1.6, 46.37], [1.01, 4.27, 46.37], [4.64, 3.1, 45.6], [5.16, 0.42, 45.6], [1.01, 1.92, 44.82], [3.6, 4.6, 44.82], [1.76, 3.84, 44.5], [2.86, 1.16, 44.5], [0.26, 1.16, 43.07], [4.35, 3.83, 43.07], [1.01, 4.6, 42.74], [3.61, 1.92, 42.74], [2.56, 0.42, 41.97], [2.05, 3.1, 41.97], [3.61, 4.27, 41.2], [1.01, 1.59, 41.19], [4.35, 2.36, 40.87], [0.26, 5.04, 40.87], [2.86, 5.04, 39.44], [1.75, 2.36, 39.44], [3.6, 1.6, 39.11], [1.01, 4.27, 39.11], [4.64, 3.1, 38.34], [5.16, 0.42, 38.34], [1.01, 1.92, 37.56], [3.6, 4.6, 37.56], [1.76, 3.84, 37.24], [2.86, 1.16, 37.24], [0.26, 1.16, 35.81], [4.35, 3.83, 35.81], [1.01, 4.6, 35.49], [3.61, 1.92, 35.48], [2.57, 0.42, 34.71], [2.05, 3.09, 34.71], [3.61, 4.26, 33.94], [1.0, 1.59, 33.94], [4.37, 2.37, 33.62], [0.25, 5.04, 33.61], [2.86, 5.0, 32.21], [1.75, 2.34, 32.2], [3.62, 1.6, 31.85], [0.99, 4.26, 31.83], [4.64, 3.11, 31.02], [5.16, 0.43, 31.05], [1.07, 1.95, 30.36], [3.55, 4.66, 30.35], [1.78, 3.78, 30.01], [2.84, 1.12, 30.04]], "largest_force_eV_per_A": 0.021}, "run_times": ["structure search with the learned potential PET-MAD and D3 (95 atoms): 176 s on 16 vCPUs (AMD EPYC).", "r²SCAN+rVV10 potentials and edges of a bulk crystal in our DFT code, 2 runs (5 to 20 atoms): 4 to 10 s each on 16 vCPUs (AMD EPYC).", "HSE06 band edges of a bulk crystal in our DFT code (5 atoms): 6 s on 16 vCPUs (AMD EPYC).", "HSE06 band edges of a bulk crystal in our DFT code (20 atoms): 6 s on 60 vCPUs (AMD EPYC).", "r²SCAN+rVV10 relaxation of a slab in our DFT code, 3 runs (25 to 95 atoms): 29 to 1,213 s each on 16 vCPUs (AMD EPYC, Intel Xeon).", "r²SCAN+rVV10 single point of a slab in our DFT code, 3 runs (25 to 95 atoms): 14 to 148 s each on 16 vCPUs (AMD EPYC, Intel Xeon)."]}